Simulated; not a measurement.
{"material": "amorphous Si₈₀Sr₂₀ oxynitride with 17% N", "family": "silicate, aluminate and oxynitride glasses", "design": {"Al": 0, "Mg": 0, "Sr": 20, "La": 0, "Y": 0, "Sc": 0, "Ta": 0, "Ti": 0, "nitrogen": 17}, "nominal_atomic_percent": {"Si": 30.09, "Sr": 7.52, "O": 51.78, "N": 10.61}, "method": "One small cell of this glass, which a learned potential quenched from the melt. r²SCAN in the DFT code relaxed the atoms without spin, in a cell whose volume the potential had set, and HSE06 was run on the result. A gap lies between a cell's highest filled and lowest empty levels at Γ, so tail and defect states count. The formation energy is from the elements' crystals and O₂ and N₂ molecules, with no correction. The quench is many orders of magnitude faster than any real melt's, and the glass has no hydrogen or pores, so a deposited film may be denser or lighter. This composition may crystallise, unmix or lose nitrogen when it is really melted.", "check_against_measurements": "None of these values has been checked against measurements.", "atoms_in_the_cell": {"N": 8, "O": 40, "Si": 23, "Sr": 6}, "shows_crystalline_order": false, "formation_energy_ev_per_atom": -2.652, "r2scan_gap_ev": 3.411, "hse06_gap_ev": 4.285, "relaxation": {"converged": true, "steps": 7, "energy_change_ev": -0.085, "largest_force_left_ev_per_angstrom": 0.051}, "structure_from_the_learned_potential": {"cubic_cell_side_angstrom": 10.329, "positions_angstrom": {"N": [[4.961, 7.618, 3.468], [9.752, 9.817, 3.9], [0.494, 8.503, 8.235], [9.416, 4.878, 5.58], [1.724, 3.627, 5.896], [7.168, 6.889, 2.669], [9.84, 1.972, 5.367], [4.265, 3.786, 0.15]], "O": [[3.185, 7.392, 8.478], [6.123, 7.402, 8.247], [8.576, 4.091, 8.091], [3.61, 1.512, 5.804], [1.278, 1.428, 3.273], [1.477, 10.281, 5.529], [4.481, 2.693, 2.716], [3.991, 9.256, 5.46], [4.819, 9.144, 9.449], [9.809, 0.523, 9.55], [2.303, 9.195, 10.117], [8.125, 8.937, 8.786], [7.063, 8.225, 5.277], [7.22, 0.995, 5.37], [8.601, 0.732, 1.631], [2.136, 3.703, 1.85], [6.58, 4.48, 9.254], [0.053, 2.519, 1.068], [9.503, 5.812, 1.775], [4.504, 6.575, 5.886], [6.766, 5.071, 6.454], [6.251, 4.947, 1.55], [9.211, 10.209, 6.931], [3.979, 5.383, 2.338], [3.324, 2.904, 8.048], [3.141, 10.203, 7.746], [7.867, 1.879, 7.617], [5.816, 2.182, 8.803], [7.065, 9.559, 2.98], [4.949, 6.437, 10.242], [8.19, 2.59, 10.118], [2.304, 7.423, 4.468], [3.672, 1.173, 9.978], [0.209, 3.761, 3.521], [7.976, 6.751, 10.239], [1.284, 6.674, 10.213], [8.566, 6.599, 7.615], [4.492, 3.903, 5.978], [9.076, 8.482, 1.632], [5.849, 5.082, 4.098]], "Si": [[4.294, 2.543, 9.3], [0.942, 2.776, 2.446], [8.42, 6.994, 1.515], [3.158, 3.062, 6.416], [3.435, 10.049, 9.354], [3.801, 3.78, 1.822], [0.206, 3.613, 5.285], [3.851, 7.658, 4.792], [5.554, 4.906, 0.073], [9.239, 1.508, 0.382], [7.695, 7.368, 8.758], [8.701, 9.755, 2.625], [6.629, 8.132, 3.75], [5.366, 5.197, 5.653], [9.626, 9.627, 8.447], [2.965, 0.048, 6.151], [8.535, 1.283, 6.254], [8.357, 5.121, 6.839], [1.702, 7.885, 9.235], [4.692, 7.527, 9.092], [5.53, 6.024, 2.744], [7.335, 3.018, 8.737], [0.375, 0.712, 4.489]], "Sr": [[6.305, 9.763, 7.091], [5.365, 0.966, 3.882], [1.654, 6.388, 2.298], [8.138, 4.463, 3.374], [10.03, 4.861, 9.904], [10.288, 7.981, 5.712]]}}, "structure_relaxed_by_dft": {"cubic_cell_side_angstrom": 10.329, "positions_angstrom": {"N": [[4.962, 7.62, 3.475], [9.764, 9.793, 3.904], [0.512, 8.512, 8.207], [9.398, 4.869, 5.583], [1.733, 3.615, 5.898], [7.183, 6.878, 2.688], [9.839, 1.971, 5.351], [4.272, 3.781, 0.162]], "O": [[3.182, 7.41, 8.473], [6.117, 7.405, 8.247], [8.582, 4.089, 8.096], [3.632, 1.506, 5.804], [1.275, 1.424, 3.271], [1.488, 10.292, 5.522], [4.482, 2.677, 2.706], [3.991, 9.251, 5.487], [4.8, 9.156, 9.436], [9.802, 0.511, 9.556], [2.289, 9.211, 10.115], [8.136, 8.93, 8.781], [7.062, 8.198, 5.282], [7.224, 0.997, 5.357], [8.617, 0.732, 1.656], [2.138, 3.683, 1.846], [6.574, 4.481, 9.268], [0.061, 2.504, 1.071], [9.494, 5.81, 1.741], [4.475, 6.562, 5.869], [6.752, 5.091, 6.477], [6.227, 4.965, 1.552], [9.193, 10.211, 6.923], [3.959, 5.375, 2.36], [3.326, 2.899, 8.052], [3.093, 10.226, 7.757], [7.878, 1.889, 7.614], [5.817, 2.199, 8.803], [7.081, 9.547, 3.005], [4.924, 6.443, 10.234], [8.189, 2.582, 10.133], [2.293, 7.433, 4.466], [3.683, 1.184, 9.993], [0.204, 3.761, 3.521], [7.964, 6.764, 10.233], [1.305, 6.692, 10.203], [8.564, 6.592, 7.617], [4.503, 3.903, 5.993], [9.078, 8.468, 1.646], [5.853, 5.082, 4.105]], "Si": [[4.3, 2.549, 9.304], [0.944, 2.775, 2.455], [8.406, 6.992, 1.504], [3.17, 3.064, 6.415], [3.42, 10.068, 9.353], [3.796, 3.778, 1.833], [0.214, 3.613, 5.289], [3.838, 7.663, 4.797], [5.541, 4.918, 0.075], [9.241, 1.499, 0.39], [7.69, 7.365, 8.754], [8.703, 9.741, 2.634], [6.632, 8.119, 3.756], [5.362, 5.207, 5.654], [9.634, 9.632, 8.428], [2.967, 0.061, 6.156], [8.533, 1.295, 6.245], [8.341, 5.115, 6.847], [1.704, 7.902, 9.227], [4.686, 7.542, 9.082], [5.528, 6.027, 2.76], [7.339, 3.017, 8.743], [0.377, 0.702, 4.486]], "Sr": [[6.361, 9.741, 7.044], [5.35, 0.955, 3.867], [1.653, 6.434, 2.311], [8.149, 4.436, 3.336], [10.1, 4.859, 9.871], [10.284, 7.96, 5.71]]}}, "run_times": ["a learned potential's quench at 7 K/ps in LAMMPS, 4 melts to a run, 4 runs (396 to 399 atoms): 3,064 to 3,201 s each on 4 vCPUs (AMD EPYC, Intel Xeon).", "a learned potential's quench of 6 small cells in LAMMPS (77 atoms): 163 s on 4 vCPUs (AMD EPYC).", "r²SCAN relaxation, 6 runs (75 to 77 atoms): 22 to 39 s each on 16 vCPUs (AMD EPYC, Intel Xeon).", "r²SCAN single point, 6 runs (75 to 77 atoms): 5 to 20 s each on 16 vCPUs (AMD EPYC, Intel Xeon).", "HSE06 single point, 6 runs (75 to 77 atoms): 10 to 49 s each on 16 vCPUs (AMD EPYC, Intel Xeon)."]}